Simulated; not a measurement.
{"material": "I-42d AgGaSe₂(101) on Ibam SiSe₂(010)", "family": "junctions of semiconductors and insulators", "design": {"substrate": "SiSe2", "film": "AgGaSe2", "fit": 1}, "method": "One abrupt interface between two stoichiometric slabs in vacuum, at 0 K, with the film strained to the substrate. Indices are on the axes of each space group's standard setting. Each crystal was relaxed beforehand in r²SCAN+rVV10 in VASP. The learned potential PET-MAD ranked its faces and endings, and with D3 chose the arrangement, and but for magnetic metals and some other magnets set the film's thinning and inner displacements and each slab's far face, which DFT holds as they are. r²SCAN+rVV10 in our DFT code (PAW, 480 eV, dipole correction) relaxed up to 6 Å on each side of the interface, and the same atoms of each slab alone, for up to three pairs of endings. The values are those of the pair with the highest work of separation less the cost of its two cuts, which is the potential's less what the bare slabs gain in DFT. Band edges are those of the unstrained bulk crystals in HSE06, plus any spin–orbit shift from r²SCAN in VASP, lined up by the atoms' potentials in each slab's middle, and followed to the interface along any field there.", "check_against_measurements": {"summary": "The valence offsets were compared with published measurements on 103 pairs, whatever face was measured, and the conduction offsets on 40, many of them derived from measured gaps. They were 0.91 and 0.93 eV off (root mean square). Half of the valence offsets were within 0.38 eV, but 19 missed by over 1 eV, and the worst by 3.9 eV. Sorted afterwards, those with a face that is said to be made neutral by a partly filled plane, or with a warning of a field, did no better than predicting no change, and those with a gap of over 6 eV were about 1.2 eV off. The work and the dipole are unchecked. About a fifth of the library was added after this comparison: most of its magnets, ordered alloys and semimetals, every crystal of over 24 atoms, and those with Pr, Nd or a noble gas.", "properties": {"valence offset": {"bar": "missed, with a mean error in a change of 0.92 eV, against a bar of 0.35 and 1.76 for predicting no change", "least_change_taken_as_resolved": "0.95 eV"}, "conduction offset": {"bar": "missed, with a mean error in a change of 0.70 eV, against a bar of 0.35 and 1.42 for predicting no change", "least_change_taken_as_resolved": "0.95 eV"}}}, "known_limit": "Our DFT code often warns that a k-mesh, which is shifted off Γ, lacks the crystal's symmetry. For 107 bulk crystals with that warning, the HSE06 gaps were within 0.1 eV of VASP's. Its effect on the slabs is untested.", "warnings": ["Nothing tests how far the two crystals would react in time, or whether this interface could be grown. Other faces, endings or oxygen contents can give very different values."], "caution": "Some of these results are doubtful; see the notes after them.", "substrate": {"formula": "SiSe2", "space_group": "Ibam", "lattice_lengths_A": [6.008, 9.642, 5.851], "face": "(010)", "cells_in_the_ending": 1, "outer_planes_before_relaxing": "Se₂, Si₂ at 1.2 Å, Se₂ at 2.4 Å", "on_the_relaxed_bare_face": "each element's outermost atom lies at a depth of 0.0 Å for Se and 1.2 Å for Si", "hse06_gap_eV": 2.66, "r2scan_rvv10_gap_without_spin_orbit_coupling_eV": 2.04, "spin_orbit_coupling_included": true, "bare_ionisation_energy_eV": 6.22, "bare_electron_affinity_eV": 3.56}, "film": {"formula": "AgGaSe2", "space_group": "I-42d", "lattice_lengths_A": [5.982, 5.982, 10.955], "face": "(101)", "cells_in_the_ending": 1, "outer_planes_before_relaxing": "Ag, Se at 0.7 Å, Ag at 1.3 Å, Se at 2.1 Å", "on_the_relaxed_bare_face": "each element's outermost atom lies at a depth of 0.0 Å for Se, 0.6 Å for Ag and 2.2 Å for Ga", "note": "The lattice lengths are the unstrained crystal's, and the bare levels the strained film's.", "hse06_gap_eV": 1.39, "r2scan_rvv10_gap_without_spin_orbit_coupling_eV": 0.83, "spin_orbit_coupling_included": true, "bare_ionisation_energy_eV": 5.73, "bare_electron_affinity_eV": 4.34}, "fit": "2 cells of AgGaSe₂(101) on 2 of SiSe₂(010), with [010] along [001], in 70.3 Å² and 128 atoms; the film is strained by −2.2% and −3.7% in the plane and +3.2% along its normal", "values": {"valence_offset_eV": 1.09, "conduction_offset_eV": -0.18, "work_of_separation_J_per_m2": 0.33, "shortest_distance_across_A": 2.78, "interface_dipole_eV": 0.6, "alignment": "straddling (type I), with the lower conduction edge in AgGaSe₂ and the higher valence edge in AgGaSe₂"}, "standard_errors": {}, "definitions": {"valence_offset_eV": "The film's valence edge less the substrate's.", "conduction_offset_eV": "The film's conduction edge less the substrate's.", "work_of_separation_J_per_m2": "The energy to part the interface into two relaxed slabs, with the film still strained.", "shortest_distance_across_A": "The shortest distance between an atom of the substrate and one of the film.", "interface_dipole_eV": "How far joining raises the film's levels against the substrate's, from where a common vacuum level puts them."}, "search": ["the learned potential PET-MAD, with D3's dispersion, relaxed 32 placings of 2 pairs of endings, and has a work of separation of 0.37 J/m² for this one", "SiSe₂ ends, before relaxing and in one cell of its face, in Se₂, Si₂ at 1.2 Å, Se₂ at 2.4 Å", "AgGaSe₂ ends, before relaxing and in one cell of its face, in Ag, Se at 0.7 Å, Ag at 1.3 Å, Se at 2.1 Å"], "other_endings": ["in the same DFT with AgGaSe₂ ending in Se, Ga at 0.5 Å, Se at 1.2 Å, Ga at 1.8 Å, which ranks 0.13 J/m² behind: valence offset +0.60 eV, conduction offset −0.67 eV, dipole +0.29 eV and work of separation 0.19 J/m², with a bare ionisation energy of 5.91 eV for AgGaSe₂ and Ga–Se nearest across (its joined cell's furthest atom, of Ga, moved 0.80 Å)"], "bonding": "shortest distance across 2.78 Å (Ag–Se, the film's atom first); contacts within 1.17 times their covalent radii and 0.7 Å of both atoms' shortest: Ag–Se 5.7 per nm² at 2.78–3.01 Å", "structure": {"cell_A": [[5.851, 0.0, 0.0], [0.0, 12.015, 0.0], [0.0, 0.0, 60.48]], "symbols": "Se Se Si Si Se Se Se Se Si Si Se Se Se Se Si Si Se Se Se Se Si Si Se Se Se Se Si Si Se Se Se Se Si Si Se Se Se Se Si Si Se Se Se Se Si Si Se Se Se Ga Se Ga Se Ag Se Ag Se Ga Se Ga Se Ag Se Ag Se Ga Se Ga Se Ag Se Ag Se Ga Se Ga Se Ag Se Ag Se Ga Se Ga Se Ag Se Ag Se Ga Se Ga Se Ag Se Ag Se Ga Se Ga Se Ag Se Ag Se Ga Se Ga Se Ag Se Ag Se Ga Se Ga Se Ag Se Ag Se Ga Se Ga Se Ag Se Ag", "substrate_atoms": 48, "positions_from_the_learned_potential_A": [[5.85, 4.27, 7.78], [2.92, 1.77, 7.77], [4.39, 3.01, 9.0], [1.46, 3.01, 8.99], [5.85, 1.74, 10.2], [2.92, 4.28, 10.2], [2.93, 1.28, 12.66], [0.0, 4.73, 12.66], [1.46, 0.0, 13.86], [4.39, 0.0, 13.86], [2.93, 4.73, 15.05], [0.0, 1.28, 15.05], [0.0, 4.29, 17.48], [2.93, 1.72, 17.48], [4.39, 3.0, 18.68], [1.46, 3.0, 18.68], [0.0, 1.72, 19.87], [2.93, 4.29, 19.87], [1.75, 0.92, 22.59], [0.83, 4.67, 23.01], [0.27, 0.18, 24.16], [3.22, 0.14, 24.14], [3.8, 5.34, 25.4], [4.63, 1.78, 24.85], [5.85, 10.27, 7.78], [2.92, 7.78, 7.77], [4.39, 9.02, 9.0], [1.46, 9.02, 8.99], [5.85, 7.75, 10.2], [2.92, 10.29, 10.2], [2.93, 7.29, 12.66], [0.0, 10.73, 12.66], [1.46, 6.01, 13.86], [4.39, 6.01, 13.86], [2.93, 10.73, 15.05], [0.0, 7.29, 15.05], [0.0, 10.29, 17.48], [2.93, 7.73, 17.48], [4.39, 9.01, 18.68], [1.46, 9.01, 18.68], [0.0, 7.73, 19.87], [2.93, 10.29, 19.87], [3.73, 7.08, 22.37], [4.69, 10.6, 23.38], [2.3, 6.17, 23.89], [5.23, 6.22, 23.85], [1.73, 11.42, 25.75], [0.85, 7.77, 24.66], [1.81, 1.64, 52.71], [2.83, 11.88, 51.65], [4.66, 3.81, 51.89], [0.23, 2.11, 51.0], [4.77, 0.16, 50.36], [3.45, 4.16, 49.61], [1.47, 2.54, 48.95], [3.23, 0.7, 48.32], [4.63, 4.75, 47.38], [0.27, 2.95, 46.92], [4.78, 1.1, 46.22], [3.19, 5.27, 45.52], [1.7, 3.46, 45.06], [3.27, 1.57, 44.14], [1.52, 11.74, 43.51], [0.34, 3.89, 42.89], [4.63, 1.99, 41.96], [0.27, 0.19, 41.51], [1.85, 4.35, 40.81], [3.19, 2.51, 40.1], [1.7, 0.7, 39.65], [0.35, 4.82, 38.73], [4.44, 2.98, 38.1], [0.34, 1.13, 37.47], [1.71, 5.24, 36.54], [3.19, 3.44, 36.09], [1.85, 1.59, 35.39], [3.19, 11.76, 34.69], [4.63, 3.95, 34.23], [0.35, 2.06, 33.31], [4.44, 0.22, 32.68], [3.17, 4.28, 32.1], [1.67, 2.39, 31.08], [3.17, 0.59, 30.66], [4.76, 4.7, 30.05], [0.27, 2.92, 29.17], [4.68, 0.99, 28.83], [3.0, 4.66, 28.15], [1.0, 3.49, 27.0], [2.88, 1.84, 27.28], [4.74, 7.64, 52.71], [5.76, 5.87, 51.65], [1.73, 9.82, 51.89], [3.16, 8.12, 51.0], [1.84, 6.17, 50.36], [0.52, 10.17, 49.61], [4.4, 8.55, 48.95], [0.3, 6.7, 48.32], [1.71, 10.76, 47.38], [3.19, 8.96, 46.92], [1.85, 7.11, 46.22], [0.27, 11.27, 45.52], [4.63, 9.47, 45.06], [0.35, 7.58, 44.14], [4.44, 5.74, 43.51], [3.26, 9.89, 42.89], [1.71, 8.0, 41.96], [3.19, 6.2, 41.51], [4.78, 10.36, 40.81], [0.27, 8.52, 40.1], [4.63, 6.71, 39.65], [3.27, 10.83, 38.73], [1.52, 8.98, 38.1], [3.26, 7.13, 37.47], [4.63, 11.25, 36.54], [0.27, 9.45, 36.09], [4.78, 7.6, 35.39], [0.27, 5.76, 34.69], [1.7, 9.96, 34.23], [3.27, 8.07, 33.31], [1.52, 6.22, 32.68], [0.31, 10.35, 32.08], [4.65, 8.44, 31.13], [0.24, 6.6, 30.68], [1.85, 10.72, 29.99], [3.25, 8.91, 29.22], [1.85, 6.95, 28.94], [0.05, 10.74, 28.11], [4.02, 9.34, 27.04], [0.18, 7.91, 27.37]], "relaxed_positions_A": [[5.85, 4.27, 7.78], [2.92, 1.77, 7.77], [4.39, 3.01, 9.0], [1.46, 3.01, 8.99], [5.85, 1.74, 10.2], [2.92, 4.28, 10.2], [2.93, 1.28, 12.66], [0.0, 4.73, 12.66], [1.46, 0.0, 13.86], [4.39, 0.0, 13.86], [2.93, 4.73, 15.05], [0.0, 1.28, 15.05], [0.0, 4.29, 17.48], [2.93, 1.72, 17.48], [4.39, 3.0, 18.68], [1.46, 3.0, 18.68], [0.0, 1.72, 19.87], [2.93, 4.29, 19.87], [1.76, 0.91, 22.59], [0.82, 4.66, 23.03], [0.27, 0.19, 24.16], [3.22, 0.14, 24.14], [3.8, 5.35, 25.41], [4.63, 1.78, 24.85], [5.85, 10.27, 7.78], [2.92, 7.78, 7.77], [4.39, 9.02, 9.0], [1.46, 9.02, 8.99], [5.85, 7.75, 10.2], [2.92, 10.29, 10.2], [2.93, 7.29, 12.66], [0.0, 10.73, 12.66], [1.46, 6.01, 13.86], [4.39, 6.01, 13.86], [2.93, 10.73, 15.05], [0.0, 7.29, 15.05], [0.0, 10.29, 17.48], [2.93, 7.73, 17.48], [4.39, 9.01, 18.68], [1.46, 9.01, 18.68], [0.0, 7.73, 19.87], [2.93, 10.29, 19.87], [3.72, 7.06, 22.36], [4.7, 10.61, 23.37], [2.3, 6.17, 23.9], [5.23, 6.22, 23.86], [1.73, 11.41, 25.74], [0.86, 7.78, 24.64], [1.8, 1.63, 52.73], [2.82, 11.87, 51.66], [4.65, 3.81, 51.91], [0.22, 2.1, 51.02], [4.76, 0.15, 50.38], [3.44, 4.15, 49.62], [1.46, 2.53, 48.96], [3.22, 0.69, 48.34], [4.62, 4.75, 47.39], [0.26, 2.94, 46.94], [4.76, 1.1, 46.24], [3.18, 5.26, 45.53], [1.69, 3.45, 45.08], [3.26, 1.57, 44.15], [1.51, 11.74, 43.53], [0.33, 3.88, 42.9], [4.62, 1.99, 41.97], [0.26, 0.18, 41.52], [1.84, 4.34, 40.82], [3.18, 2.5, 40.11], [1.69, 0.69, 39.66], [0.34, 4.81, 38.74], [4.43, 2.97, 38.11], [0.33, 1.12, 37.48], [1.69, 5.24, 36.56], [3.18, 3.43, 36.1], [1.84, 1.59, 35.4], [3.18, 11.76, 34.7], [4.62, 3.94, 34.24], [0.34, 2.05, 33.32], [4.43, 0.21, 32.69], [3.17, 4.29, 32.11], [1.67, 2.39, 31.08], [3.17, 0.59, 30.68], [4.75, 4.7, 30.05], [0.28, 2.92, 29.18], [4.68, 0.99, 28.85], [3.0, 4.66, 28.16], [1.01, 3.49, 26.99], [2.89, 1.86, 27.3], [4.73, 7.64, 52.73], [5.74, 5.86, 51.66], [1.72, 9.81, 51.91], [3.15, 8.11, 51.02], [1.83, 6.16, 50.38], [0.51, 10.16, 49.62], [4.39, 8.54, 48.96], [0.29, 6.7, 48.34], [1.69, 10.76, 47.39], [3.18, 8.95, 46.94], [1.84, 7.1, 46.24], [0.25, 11.27, 45.53], [4.62, 9.46, 45.08], [0.34, 7.57, 44.15], [4.43, 5.73, 43.53], [3.25, 9.89, 42.9], [1.69, 8.0, 41.97], [3.18, 6.19, 41.52], [4.76, 10.35, 40.82], [0.25, 8.51, 40.11], [4.62, 6.7, 39.66], [3.26, 10.82, 38.74], [1.51, 8.98, 38.11], [3.25, 7.13, 37.48], [4.62, 11.24, 36.56], [0.26, 9.44, 36.1], [4.76, 7.59, 35.4], [0.25, 5.75, 34.7], [1.69, 9.95, 34.24], [3.26, 8.06, 33.32], [1.51, 6.22, 32.69], [0.32, 10.36, 32.08], [4.64, 8.44, 31.13], [0.23, 6.6, 30.69], [1.84, 10.72, 29.99], [3.25, 8.9, 29.23], [1.83, 6.95, 28.94], [0.04, 10.72, 28.13], [4.01, 9.34, 27.03], [0.19, 7.91, 27.34]], "largest_force_eV_per_A": 0.018}, "notes_on_the_results": {"warnings": ["The joined cell has rearranged, moving an atom of Se in SiSe₂ by 1.7 Å, and another search could end elsewhere."]}, "run_times": ["structure search with the learned potential PET-MAD and D3 (128 atoms): 361 s on 16 vCPUs (AMD EPYC).", "r²SCAN+rVV10 potentials and edges of a bulk crystal in our DFT code, 2 runs (6 to 8 atoms): 6 to 7 s each on 16 vCPUs (AMD EPYC, Intel Xeon).", "HSE06 band edges of a bulk crystal in our DFT code, 2 runs (6 to 8 atoms): 11 to 15 s each on 16 vCPUs (AMD EPYC).", "r²SCAN+rVV10 relaxation of a slab in our DFT code, 5 runs (48 to 128 atoms): 33 to 522 s each on 16 vCPUs (AMD EPYC, Intel Xeon).", "r²SCAN+rVV10 single point of a slab in our DFT code, 5 runs (48 to 128 atoms): 18 to 249 s each on 16 vCPUs (AMD EPYC)."]}